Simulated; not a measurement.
{"formula": "LuAg(SO4)2", "space_group": "P2_1/m", "property": "effective masses", "method": {"name": "r²SCAN without spin–orbit coupling or phonons, as the bare bands' conductivity masses, averaged over each edge's carriers at 300 K", "program": "The DFT code and BoltzTraP2 26.3.1", "known_error": "In our tests against HSE06 with spin–orbit coupling, r²SCAN's mean masses were 8% off for the electrons of 12 semiconductors and 13% off for the holes of nine, which were mostly too light."}, "notes": ["A carrier's mass is the harmonic mean over directions.", "The distance to the next band is the least at one k-point, among the states within 0.1 eV of the edge.", "r²SCAN puts lutetium's filled 4f level too high, so it may form the valence top here or mix into it, where a real crystal's doesn't.", "Values are capped at 50 mₑ. A heavier mass is only rough, and the interpolation's noise can make it far too light.", "Coordinates of k are in the reciprocal axes of the conventional cell.", "The remaining notes are on the crystal's structure and ground state.", "r²SCAN puts Cu's and Ag's filled d levels too high, so such a compound's gap is typically 0.8 to 1.5 eV too narrow, and can close."], "values": {"electron_mass_mₑ": 0.65, "electron_masses_by_direction_mₑ": {"along b": 0.5, "along a": 0.66, "normal to the ab plane": 0.92}, "electron_density_of_states_mass_mₑ": 0.65, "effective_density_of_conduction_states_at_300_K_per_cm3": 1.3e+19, "conduction_bottom_at": "Γ", "distance_to_the_next_conduction_band_eV": 1.25, "hole_mass_mₑ": 3.0, "hole_masses_by_direction_mₑ": {"along b": 1.3, "along a": 4.8, "normal to the ab plane": "over 50"}, "hole_density_of_states_mass_mₑ": 7.2, "effective_density_of_valence_states_at_300_K_per_cm3": 4.9e+20, "valence_top_at": "zone-boundary point k = (0.5, 0.5, −0.5)", "distance_to_the_next_valence_band_eV": 0.0}, "structure": {"cell": {"a": 4.694, "b": 6.719, "c": 10.051, "beta": 96.07}, "sites": [["Ag", "2e", 0.1215, 0.25, 0.376], ["Lu", "2e", 0.1426, 0.25, 0.8341], ["S", "2e", 0.6334, 0.25, 0.0719], ["S", "2e", 0.6635, 0.25, 0.6167], ["O", "2e", 0.3167, 0.25, 0.0544], ["O", "2e", 0.3634, 0.25, 0.6491], ["O", "2e", 0.6664, 0.25, 0.472], ["O", "2e", 0.7246, 0.25, 0.9336], ["O", "4f", 0.1793, 0.5769, 0.3169], ["O", "4f", 0.2572, 0.5725, 0.8543]], "relaxed_in": "r²SCAN", "starting_structure": "a guess, made by putting other elements into another crystal's structure, and relaxing or resizing it with learned potentials"}, "ground_state": {"method": "r²SCAN", "program": "dft", "energy_above_hull_meV_per_atom": 0, "magnetic_order": "none"}, "notes_on_the_results": {"notes": ["Holes, whose edge lies at the zone-boundary point k = (0.5, 0.5, −0.5): 1.26 mₑ along b, 4.82 along a and 660 normal to the ab plane, with a harmonic mean of 2.98. Their density-of-states mass, with all bands and valleys, is 7.20 mₑ. Two bands meet at the edge, to within 5 meV."]}, "run_times": {"this_property": ["r²SCAN single point with band energies, 5 runs (24 atoms, 30 k-points): from 14 s to 52 s (both of those: bands at 320 k-points) on 16 vCPUs, summing to 2.0 min.", "r²SCAN single point with band energies (24 atoms, 30 k-points, bands at 1 k-point): 13 s on 4 vCPUs (Intel Xeon).", "BoltzTraP2, band interpolation and Boltzmann transport (24 atoms, 3 bands, 561 irreducible k-points): 3 s on 4 vCPUs (Intel Xeon).", "Together these used 34 vCPU-minutes."]}}